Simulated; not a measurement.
{"formula": "Bi6Ti3RuO18", "space_group": "P1", "property": "plasma frequency and Fermi velocity", "method": {"name": "r²SCAN", "program": "The DFT code and BoltzTraP2 26.3.1", "known_error": "In our tests on 28 metals, its plasma frequencies missed the measured ones by 13% in the median and were mostly too high, most of all in the magnets Fe and FeSn, at 1.7 and 2.6 times the measured."}, "notes": ["BoltzTraP2 interpolated the bands from 844 irreducible k-points. The sums over the Fermi surface are at 300 K, without spin–orbit coupling. The plasma frequency is Drude's, unscreened. All electrons are taken to have one mean free path λ, which isn't calculated. Correlations that make electrons heavier are left out.", "These are the figures of the magnetic order that is given, and can change much with that order.", "The remaining notes are on the crystal's structure and ground state.", "Without a U, r²SCAN can turn an insulating oxide or halide with moments into a metal.", "The magnetic orders were compared without spin–orbit coupling, which is strong on Ru, and can change which is lowest.", "r²SCAN can give a metal moments that are too large, or that the real one lacks, and can choose the wrong order."], "caution": "Some of these results are doubtful; see the notes after them.", "values": {"plasma_frequency_eV": 0.73, "rms_fermi_velocity_1e5_m_per_s": 1.26, "resistivity_times_mean_free_path_1e-16_ohm_m2": 126, "lowest_plasma_frequency_eV": 0.06, "highest_plasma_frequency_eV": 0.92, "resistivity_times_mean_free_path_along_best_axis_1e-16_ohm_m2": 75.7, "resistivity_times_mean_free_path_along_worst_axis_1e-16_ohm_m2": null, "spin_polarisation_of_current_percent": 100}, "structure": {"cell": {"a": 5.343, "b": 5.392, "c": 12.88, "alpha": 89.89, "beta": 101.98, "gamma": 90.22}, "sites": [["Bi", "1a", 0, 0, 0], ["Bi", "1a", 0.0694, 0.4859, 0.2073], ["Bi", "1a", 0.2818, 0.4958, 0.6076], ["Bi", "1a", 0.4685, 0.5082, 0.0013], ["Bi", "1a", 0.6073, 0.9983, 0.2054], ["Bi", "1a", 0.7747, 0.0061, 0.6096], ["Ti", "1a", 0.1963, 0.0403, 0.4223], ["Ti", "1a", 0.3633, 0.0483, 0.7762], ["Ti", "1a", 0.868, 0.5512, 0.7774], ["Ru", "1a", 0.6903, 0.5562, 0.4262], ["O", "1a", 0.0459, 0.0834, 0.2821], ["O", "1a", 0.0603, 0.2828, 0.7279], ["O", "1a", 0.1221, 0.7813, 0.7272], ["O", "1a", 0.2744, 0.2668, 0.1001], ["O", "1a", 0.2884, 0.7663, 0.0989], ["O", "1a", 0.3452, 0.0927, 0.5829], ["O", "1a", 0.3855, 0.044, 0.9131], ["O", "1a", 0.3937, 0.3728, 0.4111], ["O", "1a", 0.4822, 0.8611, 0.4094], ["O", "1a", 0.5563, 0.3621, 0.7569], ["O", "1a", 0.6572, 0.8622, 0.7578], ["O", "1a", 0.6908, 0.5903, 0.583], ["O", "1a", 0.69, 0.5585, 0.2824], ["O", "1a", 0.7729, 0.2703, 0.0999], ["O", "1a", 0.7873, 0.7678, 0.1009], ["O", "1a", 0.9176, 0.2953, 0.463], ["O", "1a", 0.9903, 0.7827, 0.4567], ["O", "1a", 0.9795, 0.5517, 0.9142]], "relaxed_in": "r²SCAN", "starting_structure": "a guess, made by putting other elements into another crystal's structure, and relaxing or resizing it with learned potentials"}, "ground_state": {"method": "r²SCAN", "program": "dft", "energy_above_hull_meV_per_atom": 6, "magnetic_order": "ferromagnetic", "kind_of_order_is_decided_in_this_method": false}, "notes_on_the_results": {"notes": ["The plasma frequency is 0.92 eV at 6° from a, 0.86 at 6° from the normal to the ac plane and 0.06 normal to the ab plane, with a root mean square of 0.73.", "The resistivity times λ is 75.7 × 10⁻¹⁶ Ω m² at 21° from a, 95.4 at 20° from b and 11000 normal to the ab plane, with a harmonic mean of 126. A product of over 999 isn't given as a value, since it is only rough, and the k-mesh's noise can make it far too low.", "The mean plasma frequency is 0.73 eV for the majority spin and 0.00 eV for the minority spin, which add in squares. In these sums the two spins have 0.17 and 0.00 states per eV and atom. With one relaxation time, the current's spin polarisation is 100%, in favour of the majority spin.", "A plasma frequency under 0.2 eV may be mostly the k-mesh's noise.", "The remaining notes are on the crystal's structure and ground state.", "The magnetic order is undecided, since the lowest states are too close to rank with confidence.", "The ground state's Fermi level lies about 1.4 eV below a gap of about 1.0 eV, with 4 holes between them for every 28 atoms."]}, "run_times": {"this_property": ["r²SCAN single point with band energies, 6 runs (28 atoms, 280 k-points, spin-polarised): from 4.9 min (bands at 106 k-points) to 6.8 min (bands at 422 k-points) on 16 vCPUs (AMD EPYC), summing to 36 min.", "BoltzTraP2, band interpolation and Boltzmann transport, 3 runs (28 atoms, 4 bands): from 2 s (106 irreducible k-points) to 4 s (844 irreducible k-points) on 4 vCPUs (Intel Xeon), summing to 8 s.", "Together these used 9.6 vCPU-hours."]}}